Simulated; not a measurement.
{"formula": "GaAsS4", "space_group": "P2_1/c", "property": "orbital make-up of the electronic states", "method": {"name": "r²SCAN+rVV10, with Löwdin's projections of the states", "program": "our DFT code", "known_error": "In our tests on 61 crystals, our DFT code and VASP agreed within 0.05 eV on a centre and 1 point on a share nine times in ten, but another choice of orbitals often changes a share by 10 to 60% of itself, and typically moves a centre by 0.1 eV, or by 0.3 for an early metal's d and 0.7 for a metal's p."}, "notes": ["Our DFT code projects the states on free atoms' orbitals, made orthogonal by Löwdin's method, and our own script averages over energy, so counts and shares are approximate.", "A shell's centre is the mean energy of the middle 80% of its filled states, over all its element's atoms, and its marks are the means around their 10% and 90% points. Its count includes its share of the bonds, so a formally empty shell has one too.", "Energies are from the valence-band top, and states are counted down to −17 eV. A shell may have gaps between its marks, so its centre is a mean and needn't be a level. Weight in a distant band can pull a mark far out, and the centre too.", "The shares of the highest filled and the lowest empty state are means over any states that are degenerate with them. Those within 0.3 eV can differ, since a flatter band nearby can outweigh that state.", "The rest of the states lies in shells that aren't named, such as most elements' outer s, or in no orbital, as between the atoms.", "The remaining notes are on the crystal's structure and ground state.", "The gap in r²SCAN+rVV10 is typically 20 to 30% too narrow, by our tests."], "values": {"filled_shells": {"Ga 4s": {"electrons_per_atom": 1.0, "centre_eV": -7.46, "lower_mark_eV": -13.9, "upper_mark_eV": -4.3}, "Ga 4p": {"electrons_per_atom": 1.7, "centre_eV": null, "lower_mark_eV": null, "upper_mark_eV": -1.7}, "As 4s": {"electrons_per_atom": 1.4, "centre_eV": -12.7, "lower_mark_eV": -15.8, "upper_mark_eV": -8.2}, "As 4p": {"electrons_per_atom": 2.7, "centre_eV": null, "lower_mark_eV": null, "upper_mark_eV": -3.4}, "S 3p": {"electrons_per_atom": 4.5, "centre_eV": -2.32, "lower_mark_eV": -5.8, "upper_mark_eV": -0.5}}, "shares_within_0.3_eV_of_the_valence_band_top_percent": {"S 3p": 97, "As 4p": 1, "the rest": 2}, "shares_within_0.3_eV_of_the_conduction_band_bottom_percent": {"S 3p": 62, "As 4s": 25, "Ga 4p": 5, "As 4p": 1, "Ga 4s": 1, "the rest": 6}, "shares_of_the_highest_filled_state_percent": {"S 3p": 97, "As 4p": 1, "the rest": 2}, "shares_of_the_lowest_empty_state_percent": {"S 3p": 61, "As 4s": 26, "Ga 4p": 5, "As 4p": 1, "Ga 4s": 1, "the rest": 7}}, "structure": {"cell": {"a": 8.299, "b": 7.953, "c": 12.043, "beta": 133.14}, "sites": [["Ga", "4e", 0.1293, 0.0328, 0.3845], ["As", "4e", 0.1393, 0.2417, 0.6449], ["S", "4e", 0.2189, 0.7255, 0.9997], ["S", "4e", 0.2451, 0.011, 0.7772], ["S", "4e", 0.2504, 0.2284, 0.0261], ["S", "4e", 0.2807, 0.0297, 0.2825]], "relaxed_in": "r²SCAN+rVV10", "starting_structure": "a guess, made by putting other elements into another crystal's structure, and relaxing or resizing it with learned potentials"}, "ground_state": {"method": "r²SCAN+rVV10", "program": "our DFT code", "energy_above_hull_meV_per_atom": 75, "magnetic_order": "none"}, "notes_on_the_results": {"notes": ["Part of Ga 4p lies far down, among the s bands, which pull its lower mark down to −14.1 eV, and can pull its centre too, which comes out at −6.19 eV, so neither is given as a value.", "Part of As 4p lies far down, among the s bands, which pull its lower mark down to −12.9 eV, and can pull its centre too, which comes out at −6.65 eV, so neither is given as a value."]}, "run_times": {"this_property": ["Our DFT code, r²SCAN+rVV10 single point with density of states (24 atoms, 36 k-points, 7×7×7 k-mesh for the density of states): 53 s on 16 vCPUs (AMD EPYC)."]}}